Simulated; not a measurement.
{"series": "Adsorption of the compounds MBr4 on Si(100)-(2×1), with one OH and one H on each dimer, and every OH on the same side of the row", "what_changes": "the central atom M", "about": "These values are gathered from the members' own records, and the series may have further members that aren't given here. A pair of members is compared in the methods that have both. The methods disagree on it if two put it in opposite orders, each by more than any stated margin, and it's otherwise too close to tell if one is within that margin. Signs are counted likewise. A percentage is null where the mean size is within the margin. Agreement between methods doesn't show that they're right.", "quantities": [{"quantity": "adsorption energy, in eV", "methods_and_checks": ["Plane-wave PAW DFT, with one adsorbate in a periodic slab's cell. A learned potential proposed the poses, r²SCAN+rVV10 relaxed the best, and the other functionals took its lowest structure, which they relaxed again on metals and left as it was elsewhere, so another form may be lower in them. Each value is for the lowest structure found in which the adsorbate stays whole, counted from the clean slab and the free adsorbate, and is negative for binding. A member that reacted in every start, or in effect in its lowest structure, is missing. Reactions weren't searched for and no barrier was calculated, so a member with no remark on a lower product may be only metastable too. Members can also differ in their cell, as each one's coverage shows, and unlike surfaces in their slab's thickness and in how fully they're ended."], "members": [{"member": "SiBr4", "note": "0.8 per nm²; hydrogen-bonded; counted from a metastable form of the clean slab; its class is unchecked against measurements", "r²SCAN+rVV10": -0.46, "rev-vdW-DF2": -0.44, "RPBE-D3": -0.47, "HSE06-D3": -0.62, "ωB97M-V": -0.53}, {"member": "TiBr4", "note": "0.8 per nm²; Ti bonded to the surface's O at 2.17 Å, hydrogen-bonded; counted from a metastable form of the clean slab; its class is unchecked against measurements", "r²SCAN+rVV10": -0.86, "rev-vdW-DF2": -0.74, "RPBE-D3": -0.71, "HSE06-D3": -1.06, "ωB97M-V": -0.99}, {"member": "HfBr4", "note": "0.8 per nm²; Hf bonded to the surface's O at 2.24 Å, hydrogen-bonded; counted from a metastable form of the clean slab; its class is unchecked against measurements", "r²SCAN+rVV10": -1.17, "rev-vdW-DF2": -1.02, "RPBE-D3": -0.95, "HSE06-D3": -1.37, "ωB97M-V": -1.35}], "agreement": {"margin": 0.05, "all methods": {"on_each_member's_sign": {"agree": 3, "disagree": 0}, "on_each_pair's_order": {"agree": 3, "disagree": 0}}, "rev-vdW-DF2 against r²SCAN+rVV10": {"on_each_member's_sign": {"agree": 3, "disagree": 0}, "on_each_pair's_order": {"agree": 3, "disagree": 0}, "mean_difference": 0.0967, "mean_absolute_difference_as_percent_of_the_mean_size": 11.6, "mean_absolute_difference_in_changes_between_members_as_percent_of_their_mean_size": 18.3}, "RPBE-D3 against r²SCAN+rVV10": {"on_each_member's_sign": {"agree": 3, "disagree": 0}, "on_each_pair's_order": {"agree": 3, "disagree": 0}, "mean_difference": 0.12, "mean_absolute_difference_as_percent_of_the_mean_size": 15.3, "mean_absolute_difference_in_changes_between_members_as_percent_of_their_mean_size": 32.4}, "HSE06-D3 against r²SCAN+rVV10": {"on_each_member's_sign": {"agree": 3, "disagree": 0}, "on_each_pair's_order": {"agree": 3, "disagree": 0}, "mean_difference": -0.187, "mean_absolute_difference_as_percent_of_the_mean_size": 22.5, "mean_absolute_difference_in_changes_between_members_as_percent_of_their_mean_size": 5.6}, "ωB97M-V against r²SCAN+rVV10": {"on_each_member's_sign": {"agree": 3, "disagree": 0}, "on_each_pair's_order": {"agree": 3, "disagree": 0}, "mean_difference": -0.127, "mean_absolute_difference_as_percent_of_the_mean_size": 15.3, "mean_absolute_difference_in_changes_between_members_as_percent_of_their_mean_size": 15.5}}}]}